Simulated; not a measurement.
{"formula": "Ag3BiO4", "space_group": "P-43n", "property": "phonon spectrum", "method": {"name": "harmonic phonons by finite displacements in r²SCAN", "program": "Our DFT code for the forces and phonopy 4.13 for the interpolation, with our own scripts for the force constants and sums", "known_error": "In our tests of r²SCAN, 11 of 136 crystals with a measured structure had an imaginary mode, and in 7 crystals whose lowest mode was at 20i to 73i cm⁻¹, VASP's lay within 9 cm⁻¹ of it."}, "notes": ["The force constants are from frozen waves at 4 distinct wavevectors, on a superlattice that is at least 12 Å across.", "The electrons are smeared by 0.15 eV, which weakens any anomaly that comes from the Fermi surface.", "The zone's boundary is listed only where a wave doubles the cell.", "In a metal an imaginary mode can depend on the functional: in our test on a compound without moments, one of about 70i cm⁻¹ in r²SCAN was a real 75 in PBEsol.", "The k-points can move a metal's low modes far: in our tests a denser mesh raised one by half in one metal, and made a large imaginary one real in another.", "The dispersion's lines are in the reciprocal axes of the conventional cell, and run from Γ up to the wave that doubles the primitive cell. A point with * is interpolated, which is least sure for the lowest branches, and can make a real mode imaginary.", "A negative frequency is an imaginary one.", "The vibrations are calculated without spin–orbit coupling, which can shift them with such heavy atoms."], "caution": "Some of these results are doubtful; see the notes after them.", "values": {"has_imaginary_modes": true, "most_imaginary_frequency_cm-1": -117, "most_imaginary_at": "M", "highest_frequency_cm-1": 417, "optical_frequencies_at_gamma_cm-1": [-59, -59, -59, 68, 68, 68, 81, 81, 81, 94, 94, 94, 109, 109, 109, 120, 120, 120, 136, 136, 136, 166, 166, 166, 218, 218, 218, 242, 242, 287, 293, 293, 303, 303, 303, 337, 337, 337, 388, 388, 388, 405, 413, 413, 413], "frequencies_at_zone_boundary_cm-1": {"M": [-117, -20, 4, 4, 36, 54, 61, 66, 66, 66, 68, 75, 75, 75, 84, 96, 101, 101, 108, 108, 115, 130, 150, 161, 161, 167, 167, 167, 175, 203, 226, 243, 294, 303, 307, 323, 323, 325, 325, 345, 379, 379, 381, 388, 388, 402, 402, 417], "X": [-32, -32, -22, -22, 15, 15, 63, 63, 63, 63, 74, 74, 78, 78, 86, 86, 101, 101, 110, 110, 133, 133, 156, 156, 170, 170, 193, 193, 208, 208, 232, 232, 262, 262, 291, 291, 355, 355, 366, 366, 373, 373, 376, 376, 383, 383, 412, 412], "R": [28, 28, 28, 28, 28, 28, 78, 78, 78, 78, 78, 78, 88, 88, 88, 88, 111, 111, 111, 111, 111, 111, 180, 180, 180, 180, 180, 180, 189, 189, 259, 259, 259, 259, 259, 259, 362, 362, 362, 362, 362, 362, 371, 371, 390, 390, 390, 390]}, "dispersion_cm-1": {"(ζ, 0, 0)": {"ζ = 0": [-59, -59, -59, 0, 0, 0, 68, 68, 68, 81, 81, 81, 94, 94, 94, 109, 109, 109, 120, 120, 120, 136, 136, 136, 166, 166, 166, 218, 218, 218, 242, 242, 287, 293, 293, 303, 303, 303, 337, 337, 337, 388, 388, 388, 405, 413, 413, 413], "ζ = 1/4*": [-52, -52, -50, 8, 8, 44, 64, 64, 75, 75, 78, 78, 80, 80, 90, 90, 100, 102, 119, 121, 121, 135, 156, 156, 157, 178, 178, 191, 213, 213, 233, 245, 281, 281, 287, 295, 321, 323, 352, 352, 353, 384, 384, 391, 392, 403, 413, 413], "ζ = 1/2": [-32, -32, -22, -22, 15, 15, 63, 63, 63, 63, 74, 74, 78, 78, 86, 86, 101, 101, 110, 110, 133, 133, 156, 156, 170, 170, 193, 193, 208, 208, 232, 232, 262, 262, 291, 291, 355, 355, 366, 366, 373, 373, 376, 376, 383, 383, 412, 412]}, "(ζ, ζ, 0)": {"ζ = 0": [-59, -59, -59, 0, 0, 0, 68, 68, 68, 81, 81, 81, 94, 94, 94, 109, 109, 109, 120, 120, 120, 136, 136, 136, 166, 166, 166, 218, 218, 218, 242, 242, 287, 293, 293, 303, 303, 303, 337, 337, 337, 388, 388, 388, 405, 413, 413, 413], "ζ = 1/4*": [-65, -49, -31, 7, 34, 39, 60, 63, 67, 71, 76, 76, 78, 85, 91, 92, 93, 106, 109, 112, 114, 137, 146, 154, 175, 175, 181, 186, 202, 212, 221, 252, 267, 289, 298, 304, 319, 326, 342, 356, 369, 380, 384, 389, 398, 401, 402, 414], "ζ = 1/2": [-117, -20, 4, 4, 36, 54, 61, 66, 66, 66, 68, 75, 75, 75, 84, 96, 101, 101, 108, 108, 115, 130, 150, 161, 161, 167, 167, 167, 175, 203, 226, 243, 294, 303, 307, 323, 323, 325, 325, 345, 379, 379, 381, 388, 388, 402, 402, 417]}, "(ζ, ζ, ζ)": {"ζ = 0": [-59, -59, -59, 0, 0, 0, 68, 68, 68, 81, 81, 81, 94, 94, 94, 109, 109, 109, 120, 120, 120, 136, 136, 136, 166, 166, 166, 218, 218, 218, 242, 242, 287, 293, 293, 303, 303, 303, 337, 337, 337, 388, 388, 388, 405, 413, 413, 413], "ζ = 1/4*": [-64, -36, -36, 26, 26, 36, 63, 63, 66, 70, 73, 73, 82, 82, 92, 92, 94, 95, 104, 104, 137, 140, 140, 157, 170, 170, 176, 184, 204, 204, 241, 241, 280, 280, 288, 310, 310, 316, 353, 363, 375, 375, 382, 395, 395, 398, 404, 404], "ζ = 1/2": [28, 28, 28, 28, 28, 28, 78, 78, 78, 78, 78, 78, 88, 88, 88, 88, 111, 111, 111, 111, 111, 111, 180, 180, 180, 180, 180, 180, 189, 189, 259, 259, 259, 259, 259, 259, 362, 362, 362, 362, 362, 362, 371, 371, 390, 390, 390, 390]}}, "density_of_states": {"bin_width_cm-1": 25, "percent_of_modes": [3, 4, 10, 14, 6, 5, 6, 6, 4, 2, 3, 4, 4, 3, 6, 10, 4], "percent_imaginary": 6.0}, "mean_frequency_cm-1": null, "zero_point_energy_meV_per_atom": null, "vibrational_entropy_J_per_K_mol_atoms": null, "isochoric_heat_capacity_J_per_K_mol_atoms": null}, "structure": {"cell": {"a": 6.133}, "sites": [["Ag", "6c", 0.25, 0.5, 0], ["Bi", "2a", 0, 0, 0], ["O", "8e", 0.2209, 0.2209, 0.2209]], "relaxed_in": "r²SCAN", "starting_structure": "a guess, made by putting other elements into another crystal's structure, and relaxing or resizing it with learned potentials"}, "ground_state": {"method": "r²SCAN", "program": "our DFT code", "energy_above_hull_meV_per_atom": 98, "magnetic_order": "none"}, "notes_on_the_results": {"notes": ["The imaginary modes weren't calculated again with more k-points, although too few can make one where the bands are steep.", "There are imaginary modes at 3 of the 4 wavevectors that were calculated. The lowest calculated mode is 117i cm⁻¹ at M. It has 96% of its kinetic energy on O. O moves furthest. So the crystal, as calculated, would distort at 0 K, unless zero-point motion prevents it. Heat can make such a structure stable, which harmonic phonons can't show.", "The sums over the modes don't count as values, since they need every mode to be real. With every imaginary mode, which is 6.0% of all, taken as a real one of the same size, the sums over the zone give a mean frequency of 191 cm⁻¹, a zero-point energy of 35.5 meV per atom, and at 298 K an entropy of 35.8 and a heat capacity of 22.7 J/(K·mol of atoms).", "It's calculated as a metal, without LO–TO splitting, so if the real crystal has a gap, the top of each band of modes may be too low."]}, "run_times": {"this_property": ["Our DFT code, r²SCAN single point (16 atoms, 6×6×6 k-mesh): 28 s on 4 vCPUs (AMD EPYC).", "Our DFT code, r²SCAN single point, 22 runs: from 22 s (16 atoms, 6×6×6 k-mesh) to 85 s (32 atoms, 108 k-points) on 16 vCPUs (AMD EPYC), summing to 21 min.", "phonopy, phonon spectrum and thermal properties from given force constants (16 atoms): 3 s on 4 vCPUs (AMD EPYC).", "phonopy, phonon density of states from given force constants (16 atoms): 2 s on 4 vCPUs (AMD EPYC).", "phonopy, phonon dispersion from given force constants (16 atoms): 3 s on 4 vCPUs (AMD EPYC).", "Together these used 5.5 vCPU-hours."]}}